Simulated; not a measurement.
{"reaction": "Al(CH3)2Cl + HBr → Al(CH3)BrCl + CH4", "what": "Protolysis in the gas: the Br of HBr takes the place of CH3 on Al, and that leaves with its H.", "about": "One reaction of two uncharged molecules in the gas. The first is a precursor for atomic layer or chemical vapour deposition, a fragment of one or the product of its earlier exchanges, and the other a co-reactant, etchant, by-product or radical that it may meet. Such reactions run where doses overlap, and are only analogues of those on a surface. The reaction was listed by rule, so the same pair may react faster in another way, and its molecules may never have been made. Each is taken as a monomer, though some, such as BH3 and many of Al's, dimerise. Formulas show which atoms are joined, and no multiple bonds.", "method": {"program": "PySCF 2.15.1, in Gaussian basis sets with density fitting. Elements beyond Kr have scalar-relativistic core potentials, and lighter ones no relativity.", "search": "The learned potential OrbMol-v2 searched each molecule's shapes, conformers and spins. It sought the path from random guesses with the bonds half made, and by drawing the free molecules together, and followed each saddle down on both sides. Isomers of one complex are taken to interconvert freely.", "structures": "The lowest few forms of each molecule and the lowest path's saddles were relaxed in ωB97X-D3(BJ), in def2-TZVP with def2-SVP on C and H. So were that path's intermediates, and the reactants' complex and the deepest one where the potential binds them by over 34 kJ/mol, in one whole spin. That functional also gave the harmonic vibrations (by finite differences), the dipoles, the Mayer bond orders and the Hirshfeld charges, whose free atoms are spherical, spin-restricted Hartree–Fock ones.", "energies": "Single points on those structures in def2-TZVPD, with no counterpoise correction. ωB97M-V is the main method, and each molecule has the spin that is lowest in it. Open shells are unrestricted, and so is a singlet saddle, pair's complex or molecule with a partly filled d shell, where ωB97X-D3(BJ) finds that lower. Those states were tested for stability only in that functional, from which the others start. The d⁰ molecules of Cr, Ru and Os were tested too, unless a doubt says otherwise, but are taken as open shells only where all four functionals prefer that by 8 kJ/mol or more, since exact exchange favours it. Other singlet molecules are restricted and untested. r²SCAN has no exact exchange, and usually puts barriers too low. Spin–orbit coupling is left out, but for the levels of free O, OH and halogen atoms, which are from separate first-order PBE0 runs in our DFT code.", "CCSD(T)": "On restricted Hartree–Fock orbitals with a frozen core, in def2-TZVPP, plus MP2's change on going to def2-QZVPP. It isn't extrapolated to a complete basis. Transition metals' outer s and p shells, and the d shells of Ga to Br and In to I, are correlated in these valence bases with no counterpoise correction, which overbinds their saddles and complexes (by up to 26 kJ/mol, or 39%, in a few tests in MP2).", "thermal_terms": "Ideal gases at 1 bar, of rigid rotors with unscaled harmonic vibrations, each in one conformer. The entropy of modes under about 100 cm⁻¹ is damped by Grimme's formula. All the methods share these terms.", "rates": "Transition-state theory from the free reactants over each saddle, with Eckart's tunnelling. That is in series with their meeting, as hard spheres 5 Å across, and with the products' parting, by detailed balance with such a meeting (or for a single product, with its falling apart at kT/h). They're forward rates, in the limit of high pressure, with any complex in a steady state. An error of 10 kJ/mol changes one eightfold at 300 °C. The shared entropies' error can be tenfold too, and isn't in the spread."}, "known_errors": ["Against measurements on small molecules, ωB97M-V missed three of our five marks. Its reaction enthalpies are off by 7 kJ/mol on average (8%) in 27 cases with no transition metal, which passed, and by 20 (24%) in 14 with one, which missed. Its 16 rates of abstraction are off threefold on average, which passed. Its 12 other rates are off twentyfold, and their changes between like cases by 106%, which missed. The worst are its only two of transition metals: Ti(NMe2)4 with NH3 is ten million times too slow, for no known reason, and Fe(CO)4 with H2, which changes spin, 20,000 times too fast. Its 20 activation energies are off by 7 kJ/mol (42%), which missed. In that order CCSD(T), which lacks that Ti case, is off by 6%, 16%, elevenfold, eightfold and 21%. Four more cases have no calculated rate. Nearly all the rates are of silanes and germanes, and none is of Mo, W, Ru, Rh or Ir, nor of an exchange between centres, a silylation, an addition to an oxo or a transfer of O.", "In 47 random cases with a rate, most of them small, a separate search from other random starts gave one over ten times higher in 1 (2%), by 300,000 times, and over ten times lower in 2.", "DFT refines only the potential's lowest saddle for a stage, unless that fails. "], "molecules": {"Al(CH3)2Cl": {"spin": "singlet", "reacting_bonds": ["Al–C 1.94 Å, order 1.10"], "charges_e": ["Al +0.58"], "dipole_D": 2.18, "symmetry_number": 2}, "HBr": {"spin": "singlet", "reacting_bonds": ["H–Br 1.42 Å, order 0.99"], "dipole_D": 0.95, "symmetry_number": 1}, "Al(CH3)BrCl": {"spin": "singlet", "reacting_bonds": ["Al–Br 2.24 Å, order 1.20"], "charges_e": ["Al +0.53"], "dipole_D": 2.08, "symmetry_number": 1}, "CH4": {"spin": "singlet", "reacting_bonds": ["H–C 1.10 Å, order 1.00"], "dipole_D": 0.0, "symmetry_number": 12}}, "reaction_enthalpy_at_298_K_kJ_mol": {"ωB97M-V": -153.8, "PW6B95-D3(BJ)": -158.6, "PBE0-D3(BJ)": -155.3, "r²SCAN-D4": -158.8, "CCSD(T)": -157.2, "range": "5.0 kJ/mol, 3% of their mean size", "signs": "agree"}, "of_which_zero_point_kJ_mol": 12.1, "reaction_entropy_at_298_K_J_mol_K": -9.6, "ωB97M-V_reaction_free_energy_at_1_bar_kJ_mol": {"100 °C": -150.4, "200 °C": -149.5, "300 °C": -148.5, "400 °C": -147.3}, "paths": [{"whole_spin": "singlet", "tries": 192, "path": "The lowest found. A lower one may exist.", "stages": [{"saddle_between": "the reactants' complex and the products' complex, by descents in DFT", "imaginary_mode_cm-1": "666i", "enthalpy_over_the_free_reactants_at_298_K_kJ_mol": {"ωB97M-V": 9.3, "PW6B95-D3(BJ)": 2.5, "PBE0-D3(BJ)": -8.0, "r²SCAN-D4": -12.7, "CCSD(T)": 11.2, "range": "23.9 kJ/mol, 273% of their mean size", "signs": "differ"}, "of_which_zero_point_kJ_mol": 2.0, "entropy_at_298_K_J_mol_K": -144.1, "parting": ["Al–C 2.02 Å, order 0.86", "H–Br 1.56 Å, order 0.65"], "forming": ["Al–Br 2.61 Å, order 0.46", "H–C 1.68 Å, order 0.19"], "charge_on_the_first_reactants_atoms_e": -0.08, "structure_Å": "Al 0.00 0.00 0.00; C 1.25 -0.88 1.18; H 1.27 -0.40 2.17; H 2.28 -0.84 0.77; H 1.00 -1.95 1.32; C -0.59 -0.96 -1.67; H -0.51 -2.06 -1.64; H 0.26 -0.59 -2.27; H -1.48 -0.68 -2.27; Cl 0.03 2.09 -0.28; Br -2.38 -0.50 0.94; H -1.73 -0.79 -0.44"}]}], "rates": {"°C": [100, 200, 300, 400], "log10_rate_constant_cm3_per_molecule_and_s": {"ωB97M-V": [-15.1, -14.7, -14.4, -14.1], "PW6B95-D3(BJ)": [-14.2, -13.9, -13.8, -13.6], "PBE0-D3(BJ)": [-12.8, -12.8, -12.8, -12.8], "r²SCAN-D4": [-12.2, -12.3, -12.4, -12.4], "CCSD(T)": [-15.4, -14.9, -14.5, -14.3], "range": [3.2, 2.6, 2.1, 1.9]}, "ωB97M-V_log10_chance_per_collision": [-5.6, -5.3, -5.0, -4.8], "ωB97M-V_limited_at_300_°C_by": "a saddle", "ωB97M-V_tunnelling_factor_at_the_highest_saddle": [1.3, 1.2, 1.1, 1.1]}, "run_times": ["search over shapes, conformers and spins, with the learned potential OrbMol-v2, 4 runs (2 to 10 atoms): 9 to 28 s each on 4 vCPUs (AMD EPYC, Intel Xeon).", "ωB97X-D3(BJ) relaxations and vibrations, and single points in four functionals, in PySCF, 3 runs (2 to 10 atoms): 10 to 141 s each on 4 vCPUs (AMD EPYC).", "ωB97X-D3(BJ) relaxations and vibrations, and single points in four functionals, in PySCF (7 atoms): 96 s on 8 vCPUs (AMD EPYC).", "search for a reaction's path, with the learned potential OrbMol-v2, 2 runs (12 atoms): 308 to 330 s each on 16 vCPUs (AMD EPYC).", "ωB97X-D3(BJ) saddle search and vibrations, and single points in four functionals, in PySCF (12 atoms): 1,010 s on 8 vCPUs (AMD EPYC).", "CCSD(T) in a triple-zeta basis, and MP2 in that and a quadruple-zeta one, in PySCF (12 atoms): 1,151 s on 16 vCPUs (Intel Xeon).", "CCSD(T) in a triple-zeta basis, and MP2 in that and a quadruple-zeta one, in PySCF, 2 runs (7 to 10 atoms): 130 to 167 s each on 8 vCPUs (AMD EPYC).", "CCSD(T) in a triple-zeta basis, and MP2 in that and a quadruple-zeta one, in PySCF, 2 runs (2 to 5 atoms): 6 to 7 s each on 4 vCPUs (AMD EPYC)."]}